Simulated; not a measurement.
{"formula": "K2Ag2SiS4", "space_group": "Fddd", "property": "Bader charges", "method": {"name": "r²SCAN, with Bader's analysis of the density", "program": "our DFT code", "known_error": "In our tests on over 100 crystals, our DFT code's and VASP's mean charges of an element differed by 0.01 e in the median, and by about 0.3 e at most, in perchlorates, where our DFT code's match a calculation with all the electrons."}, "notes": ["A Bader charge is not an oxidation state: in a salt it's usually smaller, and in an alloy it also counts how the atoms share the space.", "Our own script averages the atoms' charges, and gives any maximum of the density on a bond between two like atoms of a non-metal or metalloid to those atoms.", "The remaining notes are on the crystal's structure and ground state.", "r²SCAN puts Cu's and Ag's filled d levels too high, so such a compound's gap is typically 0.6 to 1.1 eV too narrow, and can close."], "structure": {"origin_choice": 2, "cell": {"a": 6.337, "b": 13.265, "c": 21.001}, "sites": [["K", "16g", 0.125, 0.125, 0.3116], ["Ag", "16g", 0.125, 0.125, 0.5528], ["Si", "8a", 0.125, 0.125, 0.125], ["S", "32h", 0.0604, 0.276, 0.4333]], "relaxed_in": "r²SCAN", "starting_structure": "a guess, made by putting other elements into another crystal's structure, and relaxing or resizing it with learned potentials"}, "values": {"mean_charges_e": {"K": 0.84, "Ag": 0.35, "Si": 2.65, "S": -1.25}, "mean_basin_volumes_Å3": {"K": 21.7, "Ag": 23.4, "Si": 5.9, "S": 31.1}}, "ground_state": {"method": "r²SCAN", "program": "our DFT code", "energy_above_hull_meV_per_atom": 0, "magnetic_order": "none"}, "run_times": {"this_property": ["Our DFT code, r²SCAN single point with Bader charges (18 atoms, 96 k-points): 49 s on 4 vCPUs (Intel Xeon)."]}}